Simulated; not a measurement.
{"formula": "Sc6MoBi2", "space_group": "P-62m", "property": "magnetic ground state among collinear orders", "method": {"name": "r²SCAN", "program": "dft", "known_error": "On metals with no moment on V to Ni or in an f shell in our tests, it told rightly whether a magnet has a net moment or is an antiferromagnet in 4 of 7, gave moments to 7 of 18 that have no magnetic order, and made weak magnets' moments several times too large. Its competing phases and elements may have used one too. Put on one zero, their energies agreed within 0.13 meV per atom in nine of ten, but about one magnetic run in fifty ended in another state."}, "notes": ["The values leave out spin–orbit coupling."], "structure": {"cell": {"a": 7.731, "c": 4.12}, "sites": [["Sc", "3f", 0.3913, 0, 0], ["Sc", "3g", 0.7663, 0, 0.5], ["Mo", "1a", 0, 0, 0], ["Bi", "2d", "1/3", "2/3", 0.5]], "relaxed_in": "r²SCAN", "starting_structure": "a guess, made by putting other elements into another crystal's structure, and relaxing or resizing it with learned potentials"}, "values": {"magnetic_order": "none", "kind_of_order_is_decided_in_this_method": true, "net_moment_μB_per_formula_unit": 0.0}, "ground_state": {"method": "r²SCAN", "program": "dft", "energy_above_hull_meV_per_atom": 0}, "notes_on_the_results": {"notes": ["No lower state came from starting with parallel or opposed spins. The first, coarse run had moments, which died in the relaxation."]}}